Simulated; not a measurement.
{"formula": "La2TcO5", "space_group": "I4/m", "property": "Bader charges", "method": {"name": "r²SCAN, with Bader's analysis of the density", "program": "our DFT code", "known_error": "In our tests on over 100 crystals, our DFT code's and VASP's mean charges of an element differed by 0.01 e in the median, and by about 0.3 e at most, in perchlorates, where our DFT code's match a calculation with all the electrons."}, "notes": ["Sites are numbered by element in the order of the structure's list, and are given only where an element's atoms differ by 0.05 e or more.", "A Bader charge is not an oxidation state: in a salt it's usually smaller, and in an alloy it also counts how the atoms share the space.", "Our own script averages the atoms' charges, and gives any maximum of the density on a bond between two like atoms of a non-metal or metalloid to those atoms."], "values": {"mean_charges_e": {"La": 2.19, "Tc": 1.78, "O": -1.23}, "charges_of_unlike_sites_e": {"O1": -1.36, "O2": -1.2}, "mean_basin_volumes_Å3": {"La": 18.2, "Tc": 12.3, "O": 14.1}}, "structure": {"cell": {"a": 8.953, "c": 5.957}, "sites": [["La", "8h", 0.1033, 0.3156, 0], ["Tc", "4e", 0, 0, 0.3166], ["O", "4d", 0, 0.5, 0.25], ["O", "16i", 0.0948, 0.8139, 0.2466]], "relaxed_in": "r²SCAN", "starting_structure": "a guess, made by putting other elements into another crystal's structure, and relaxing or resizing it with learned potentials"}, "ground_state": {"method": "r²SCAN", "program": "our DFT code", "energy_above_hull_meV_per_atom": 0, "magnetic_order": "none"}, "notes_on_the_results": {"notes": ["The remaining notes are on the crystal's structure and ground state.", "At its size, the gap in r²SCAN is typically 20 to 40% too narrow, by our tests, and can be under half the real one."]}, "run_times": {"this_property": ["Our DFT code, r²SCAN single point with Bader charges (16 atoms, 180 k-points): 31 s on 4 vCPUs (Intel Xeon)."]}}